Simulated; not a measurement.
{"film": "amorphous In–Ga–Zn oxide (In:Ga:Zn = 1:1:4)", "defect": "two H in an oxygen vacancy", "series": "Pairs of H in oxygen vacancies in amorphous In–Ga–Zn oxide (In:Ga:Zn = 1:1:4), from site to site", "method": "Plane-wave PAW DFT in our DFT code, at the one k-point (¼, ¼, ¼) and at the film's own fixed lattice. r²SCAN found the structures, with the middle of a smooth cutoff at 330 eV in the searches and then at 540 eV. HSE06, DD-PBE0 and HISS are single points at those structures, at 510 eV. DD-PBE0 has 1/ε∞ = 0.272 of exact exchange, by the film's calculated ε∞, and HISS is a double range-separated hybrid. An even number of electrons was relaxed without spin, and then tested for a lower magnetic state in r²SCAN, but in the hybrids only at saddles with a narrow gap. \"HSE06, relaxed\" is no single point, but has each structure converged again in HSE06. At each charge DFT relaxed starting structures about the site, and for a full shell that stayed there a learned potential proposed more. The lowest form at the site was taken, which needn't be the lowest in the cell. Where hops were searched, it then settled, step by step, into any lower minimum that it reaches with its electrons kept, either over less than 0.2 eV or, if that minimum is no hop away, by a way no higher than its lowest hop. Values are for the settled form unless they say otherwise. At charge 0 only forms with both H on metals were searched, and others may lie lower. At +2, which was searched less widely, the pair is H₂, or one H on metal with a hydroxyl near it. A hop moves an O or H by over 1.5 Å to another site, or changes what an H is bonded to. It keeps any trapped electrons at every minimum and saddle on its way, and in r²SCAN has a barrier back of at least 0.15 eV. Its barrier is r²SCAN's highest saddle over the start, with no zero-point energy or correction for images. Where it has several, those within 0.1 eV of that one were tested too, and some lower ones, as where its prefactor is large. Its rate adds the waiting time over any of them that lengthens the wait by a quarter or more in some method. An untested one may still be the slowest. A rate is along that one way, and counts no time in any minimum but the start. A hop's end may fall further. A single hop may be undone, so these aren't the activation energies of diffusion. Climbing-image nudged elastic bands (NEBs) ran towards the likeliest neighbouring minima. A saddle was sought at each hump, and any that converged was relaxed down both sides, until saddles, or NEBs with no hump, joined the two ends, or a few rounds had run. The lowest hops found are given, with each sort of end in turn. Rates are from harmonic transition-state theory with quantum modes and no thermal expansion, times Skodje and Truhlar's tunnelling factor for a parabolic barrier. A prefactor is one saddle's rate divided by exp(−barrier/kT), so it includes the zero-point energy, which the barrier leaves out. Every method's rate has r²SCAN's prefactor, in which any other mode within 15 cm⁻¹ of zero counts as 15. The modes are the whole cell's, at the lower cutoff. Structures and charges are r²SCAN's. In, Ga and Zn count as bonded to O within 2.65, 2.35 and 2.5 Å, and to H within 2.45, 2.2 and 2.25. A bond to O is broken or made if it passes that by 0.15 Å on both sides. Coordinates are in Å from the O, the vacant site, the H or the middle of two H.", "film's_making": "The film is modelled by 6 cubic, periodic and stoichiometric cells of 156 atoms, with no surface and no hydrogen of their own. A learned potential cooled each from a melt, at 10 K/ps from 1,900 to 700 K, at no pressure. 2 more of this film's cells were dropped for beginning to crystallise. r²SCAN relaxed the cells to zero pressure, though a cube keeps a shear stress of about 1 GPa, and aged them: it put a vacancy (neutral, and +2) or a proton at each O, or a hydride beside each metal atom, relaxed, undid that and relaxed again, and kept any form that was over 0.04 eV lower with no O–O or metal–metal bond. A wider search can still find lower ones. A sputtered or ALD film isn't made so, and its structure may differ.", "known_errors": "At 34 sites r²SCAN's search was repeated with twice the effort and another seed. Of their 50 lowest barriers, 37 stayed within 0.05 eV. The rest moved by a median of 24%, and three several-fold, mostly as the defect began in another form. At the full cutoff and with opposite finite differences, 12 hops' r²SCAN prefactors moved by 0.08 of a decade (root mean square; 20%), but the harmonic approximation itself wasn't tested. Converged again in cells eight times as large, in r²SCAN at the lower cutoff, 61 barriers moved by 0.10 eV (root mean square; 12% of their mean), and most where the defect rearranges the film widely. Nine more had saddles whose filled level lay over r²SCAN's conduction edge or within 0.3 eV of it, and at least four of those ionised. Even with their electrons kept at the defect, the nine fell by 25% on average (17% in HSE06 at those structures), and two by over 75%. At the same structures, 31 r²SCAN barriers differed in VASP by 0.05 eV (root mean square; 6%). Against the RPA at the same structures, 36 barriers of defects with H were on average 12% lower in r²SCAN, and 7 to 8% in HSE06 and DD-PBE0, while HISS's scattered by 12%. For 24 of bare vacancies, the root mean square difference was 5% in HSE06 and DD-PBE0, 10% in r²SCAN and 14% in HISS.", "lab_check": "We found no measured barrier or rate that is known to be this defect's, so these values are unchecked. Models of films' anneals and transistors' drift that were built on like calculations have missed their tests against measurements.", "cell": {"atoms": "In12 Ga12 Zn48 O84", "side_Å": 12.55, "film's_density_g/cm³": 5.7}, "site": "cell 5, site 107 (InGaZn2), an O that was chosen at random, apart from its cell's others", "charges": [{"charge": "0", "start": {"vacant_O_site_in_the_perfect_film": {"its_metals_(and_how_many_O_each_has)": "Ga at 1.84 Å (4 O), Zn at 1.99 Å (4 O), In at 2.18 Å (5 O), Zn at 2.25 Å (5 O)", "Bader_charge_e": -1.3, "electron's_potential_energy_over_the_mean_at_O_eV": -0.24}, "hydrogen_is": "two H on metals", "hydrogen": [{"nearest_O_Å": 2.798, "its_metals": "Ga at 1.63 Å (3 O), Zn at 1.84 Å (3 O)", "other_H_Å": 2.74, "Bader_charge_e": -0.47}, {"nearest_O_Å": 2.277, "its_metals": "In at 1.78 Å (4 O), In at 2.10 Å (4 O), Zn at 2.19 Å (4 O)", "other_H_Å": 2.74, "Bader_charge_e": -0.43}]}, "search": "31 relaxations at neighbouring places, 19 NEBs and 29 saddles", "hops": [{"hop": "H moves among the metals", "saddles_on_the_way": 1, "H_moves_Å": [0.05, 4.31], "film's_change": {"furthest_move": "O by 0.60 Å", "move_over_0.5_Å": "1 O"}, "saddle": {"its_unstable_mode_moves_most": "H", "hydrogen": [{"nearest_O_Å": 2.745, "its_metals": "Ga at 1.63 Å (3 O), Zn at 1.82 Å (3 O)", "other_H_Å": 3.801, "Bader_charge_e": -0.46}, {"nearest_O_Å": 2.01, "its_metals": "In at 1.72 Å (4 O), In at 1.95 Å (4 O)", "other_H_Å": 3.801, "Bader_charge_e": -0.33}], "atoms_within_3.5_Å_of_the_moving_H_xyz": "H 0.00 0.00 0.00; In -0.27 1.60 -0.58; In 1.13 -0.13 1.58; O -0.19 -1.66 1.11; O -1.99 0.08 -1.07; O 1.93 1.34 0.19; Zn -2.04 -1.07 0.54; O 0.20 1.03 3.09; O -1.99 2.64 -0.08; Zn 3.20 0.30 -0.81", "imaginary_wavenumber_cm⁻¹": 389}, "end": {"hydrogen_is": "two H on metals", "hydrogen": [{"nearest_O_Å": 2.764, "its_metals": "Ga at 1.63 Å (3 O), Zn at 1.81 Å (3 O)", "other_H_Å": 4.482, "Bader_charge_e": -0.47}, {"nearest_O_Å": 2.513, "its_metals": "Zn at 1.77 Å (4 O), In at 1.91 Å (6 O)", "other_H_Å": 4.482, "Bader_charge_e": -0.44}]}, "end_over_the_start_eV": {"r²SCAN": 0.19, "HSE06": 0.24, "DD-PBE0": 0.25, "HISS": 0.26, "HSE06, relaxed": 0.24}, "barrier_eV": {"r²SCAN": 0.96, "HSE06": 0.95, "DD-PBE0": 0.95, "HISS": 0.96, "HSE06, relaxed": 0.95}, "barrier's_range_across_methods": {"eV": 0.02, "percent_of_their_mean": 2}, "repeats": [{"method": "Exact exchange with RPA correlation in our DFT code, on r²SCAN's orbitals, with a screening cutoff of 200 eV and at the same k-point and structures. The program warns of so coarse a mesh, but in one InGaZnO₄ cell a 2×2×2 one moved a level and two barriers by under 0.01 eV (about 1% of a barrier).", "barrier_eV": 1.02}], "zero-point_change_eV": 0.01, "rates": {"100 °C": {"prefactor_THz": 12.0, "log10_of_the_rate_per_second": {"r²SCAN": 0.2, "HSE06": 0.3, "DD-PBE0": 0.2, "HISS": 0.1, "HSE06, relaxed": 0.3}, "range_in_decades": 0.2, "H's_rate_over_D's": 1.2}, "250 °C": {"prefactor_THz": 15.0, "log10_of_the_rate_per_second": {"r²SCAN": 3.9, "HSE06": 4.0, "DD-PBE0": 4.0, "HISS": 3.9, "HSE06, relaxed": 4.0}, "range_in_decades": 0.2, "H's_rate_over_D's": 1.3}, "400 °C": {"prefactor_THz": 16.0, "log10_of_the_rate_per_second": {"r²SCAN": 6.0, "HSE06": 6.1, "DD-PBE0": 6.1, "HISS": 6.0, "HSE06, relaxed": 6.1}, "range_in_decades": 0.1, "H's_rate_over_D's": 1.3}}}, {"hop": "from two H on metals to one H on metal and a hydroxyl", "saddles_on_the_way": 1, "H_moves_Å": [0.02, 4.25], "film's_change": {"furthest_move": "O by 1.17 Å", "move_over_0.5_Å": "1 O", "bonds_broken": "1 In–O"}, "saddle": {"its_unstable_mode_moves_most": "H", "hydrogen": [{"nearest_O_Å": 2.783, "its_metals": "Ga at 1.60 Å (3 O), Zn at 1.77 Å (3 O)", "other_H_Å": 2.224, "Bader_charge_e": -0.45}, {"nearest_O_Å": 1.521, "its_metals": "In at 1.69 Å (3 O), In at 2.16 Å (4 O)", "other_H_Å": 2.224, "Bader_charge_e": -0.09}], "atoms_within_3.5_Å_of_the_moving_H_xyz": "H 0.00 0.00 0.00; O 1.42 -0.52 -0.16; In -1.40 0.21 -0.93; In 0.43 -1.74 1.21; H 0.05 1.95 1.06; O -0.52 -0.58 2.69; Zn 2.58 0.95 0.56; Zn 0.28 1.30 2.69; O -0.77 1.15 -2.68; Zn 2.58 -1.45 -1.29; O -0.89 -3.12 0.47; O -2.66 -1.42 -1.50; O 2.17 0.86 2.49; O -3.13 1.31 -0.76", "imaginary_wavenumber_cm⁻¹": 846}, "end": {"hydrogen_is": "one H on metal and a hydroxyl", "hydrogen": [{"nearest_O_Å": 2.755, "its_metals": "Ga at 1.63 Å (3 O), Zn at 1.81 Å (3 O)", "other_H_Å": 3.402, "Bader_charge_e": -0.47}, {"nearest_O_Å": 0.968, "next_O_Å": 2.51, "between_those_O_Å": 2.78, "nearest_O's_metals": "Zn at 1.96 Å (4 O), Zn at 2.10 Å (4 O), In at 2.51 Å (4 O)", "other_H_Å": 3.402, "Bader_charge_e": 0.57}], "trapped_electrons": {"of_the_highest_filled_level": "In with 3 O has 15% (and gains 0.53 e), In with 4 O has 15% (and gains 0.55 e)", "closest_of_those_metals": "In–In at 2.73 Å, against 3.27 in the perfect film"}}, "end_over_the_start_eV": {"r²SCAN": -0.36, "HSE06": -0.45, "DD-PBE0": -0.44, "HISS": -0.37, "HSE06, relaxed": -0.45}, "barrier_eV": {"r²SCAN": 1.4, "HSE06": 1.42, "DD-PBE0": 1.42, "HISS": 1.43, "HSE06, relaxed": 1.41}, "barrier's_range_across_methods": {"eV": 0.02, "percent_of_their_mean": 1}, "zero-point_change_eV": 0.0, "rates": {"100 °C": {"prefactor_THz": 14.0, "log10_of_the_rate_per_second": {"r²SCAN": -5.8, "HSE06": -6.0, "DD-PBE0": -6.0, "HISS": -6.1, "HSE06, relaxed": -6.0}, "range_in_decades": 0.3, "H's_rate_over_D's": 1.9}, "250 °C": {"prefactor_THz": 12.0, "log10_of_the_rate_per_second": {"r²SCAN": -0.5, "HSE06": -0.6, "DD-PBE0": -0.6, "HISS": -0.7, "HSE06, relaxed": -0.5}, "range_in_decades": 0.2, "H's_rate_over_D's": 1.6}, "400 °C": {"prefactor_THz": 12.0, "log10_of_the_rate_per_second": {"r²SCAN": 2.5, "HSE06": 2.5, "DD-PBE0": 2.4, "HISS": 2.4, "HSE06, relaxed": 2.5}, "range_in_decades": 0.2, "H's_rate_over_D's": 1.5}}}, {"hop": "from two H on metals to H₂", "saddles_on_the_way": 1, "H_moves_Å": [0.59, 2.69], "film's_change": {"furthest_move": "Ga by 1.00 Å", "move_over_0.5_Å": "1 Ga", "bonds_made": "1 Ga–O"}, "saddle": {"its_unstable_mode_moves_most": "Ga", "hydrogen": [{"nearest_O_Å": 2.762, "its_metals": "Ga at 1.89 Å (3 O), Zn at 2.06 Å (3 O)", "other_H_Å": 0.87, "Bader_charge_e": -0.24}, {"nearest_O_Å": 2.668, "its_metals": "In at 2.08 Å (4 O)", "other_H_Å": 0.87, "Bader_charge_e": 0.01}], "atoms_within_3.5_Å_of_the_moving_H_xyz": "H 0.00 0.00 0.00; H 0.29 0.75 0.34; In -0.71 -1.22 -1.52; Zn 0.78 0.00 2.20; Ga -0.09 2.57 0.02; O 1.62 -1.76 -1.19; O -0.08 -1.85 2.06; Zn 2.85 -0.38 -0.32; O -2.39 0.16 1.65; O -2.55 -0.04 -1.47; In 0.71 -2.89 0.37; Ga -2.89 0.87 0.05; O -1.88 2.40 -0.05; O 2.55 -0.44 1.66; Zn -2.08 -1.68 1.91; O 0.38 2.77 -1.75; O -0.27 -0.19 -3.28; O -0.23 1.14 3.28; O 3.02 1.49 -0.90", "imaginary_wavenumber_cm⁻¹": 167}, "end": {"hydrogen_is": "H₂", "hydrogen": [{"nearest_O_Å": 2.53, "other_H_Å": 0.755, "Bader_charge_e": 0.02}, {"nearest_O_Å": 2.68, "its_metals": "Zn at 2.23 Å (3 O)", "other_H_Å": 0.755, "Bader_charge_e": -0.04}], "trapped_electrons": {"of_the_highest_filled_level": "In with 4 O has 18% (and gains 0.62 e), In with 4 O has 10% (and gains 0.26 e)", "closest_of_those_metals": "In–In at 2.82 Å, against 3.27 in the perfect film"}}, "end_over_the_start_eV": {"r²SCAN": 1.02, "HSE06": 1.15, "DD-PBE0": 1.21, "HISS": 1.44, "HSE06, relaxed": 1.13}, "barrier_eV": {"r²SCAN": 1.53, "HSE06": 1.69, "DD-PBE0": 1.76, "HISS": 1.98, "HSE06, relaxed": 1.69}, "barrier's_range_across_methods": {"eV": 0.45, "percent_of_their_mean": 26}, "zero-point_change_eV": -0.07, "rates": {"100 °C": {"prefactor_THz": 96.0, "log10_of_the_rate_per_second": {"HSE06": -8.9, "DD-PBE0": -9.8, "HISS": -12.8, "HSE06, relaxed": -8.9}, "range_in_decades": 3.9, "H's_rate_over_D's": 1.3}, "250 °C": {"prefactor_THz": 74.0, "log10_of_the_rate_per_second": {"HSE06": -2.5, "DD-PBE0": -3.1, "HISS": -5.2, "HSE06, relaxed": -2.4}, "range_in_decades": 2.8, "H's_rate_over_D's": 1.1}, "400 °C": {"prefactor_THz": 66.0, "log10_of_the_rate_per_second": {"HSE06": 1.1, "DD-PBE0": 0.7, "HISS": -1.0, "HSE06, relaxed": 1.2}, "range_in_decades": 2.2, "H's_rate_over_D's": 1.1}}, "notes": ["At the saddle, in r²SCAN, the highest filled level lies over the conduction edge or within 0.3 eV of it, so in a larger cell the band may take its electrons.", "At the end, in r²SCAN, the highest filled level lies over the conduction edge or within 0.3 eV of it, so in a larger cell the band may take its electrons."]}]}], "note_on_the_runs": "A run of rough relaxations has up to four, with the time of all and the steps of the longest.", "run_times": ["rough r²SCAN relaxations of a search, in our DFT code, 8 runs (157 atoms): 403 to 711 s each on 8 vCPUs (AMD EPYC).", "rough r²SCAN bands, with their saddles and descents, in our DFT code, 19 runs (157 atoms): 438 to 1,861 s each on 8 vCPUs (AMD EPYC, Intel Xeon).", "r²SCAN saddle search and single point, in our DFT code, 3 runs (157 atoms): 270 to 328 s each on 8 vCPUs (AMD EPYC).", "single points in HSE06, DD-PBE0, HISS, with the search for lower states, in our DFT code, 6 runs (157 atoms): 36 to 112 s each on one H200.", "HSE06 saddle search and single point, in our DFT code, 3 runs (157 atoms): 26 to 37 s each on one H200.", "r²SCAN relaxation and single point, in our DFT code, 3 runs (157 atoms): 212 to 444 s each on 8 vCPUs (AMD EPYC).", "HSE06 relaxation and single point, in our DFT code, 3 runs (157 atoms): 23 to 33 s each on one H200.", "the whole cell's rough r²SCAN force constants, by finite differences, in our DFT code, 4 runs (157 atoms): 152 to 193 s each on one H200.", "single point with r²SCAN, then the RPA, in our DFT code, 2 runs (157 atoms): 76 to 77 s each on one H200."]}